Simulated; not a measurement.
{"property": "segregation of a dopant, solute or vacancy to a planar fault", "host": "NiAl", "host_structure": "B2", "fault": "antiphase boundary on (1 1 2), with a shift of 1/2[1 1 -1]", "guest": "Ge on a site of Ni", "series": ["Guests on sites of Ni at the antiphase boundary on (1 1 2), with a shift of 1/2[1 1 -1] in B2 NiAl"], "definition": "A segregation energy is that of the cell with the guest at a site, less that with it at the reference, 12.3 Å from the fault's middle. A negative one means that the fault binds the guest.", "method": "r²SCAN, with plane waves and PAW, in a fixed periodic cell of 168 sites, in which the faults lie 25 Å apart and the guest 8.1 Å from its images. The learned potential PET-MAD, which knows no charge, relaxed 15 starts, with the guest or its neighbours pushed off each site. r²SCAN relaxed every atom, from each ideal site and from a form off it, keeping each start's symmetry. The plane waves faded out smoothly about a cutoff of 480 eV, with Gaussian smearing of 0.2 eV, and energies are taken to zero width. It was relaxed on 3×3×1 k-points, and its energy is on 9×7×2. The DFT code's search for lower electronic states ran on each final structure, on the coarser mesh, and included magnetic ones. PBEsol and RPBE repeated the main sites as single points on r²SCAN's structures, at 360 and 360 eV. The structures were scaled by 0.999 for PBEsol and 1.018 for RPBE, which brings the pure host to that functional's own volume. There is no spin–orbit coupling, and no vibration or temperature. Neighbours are listed out to 3.03 Å, or to 1.22 times the nearest one's distance if that is more.", "known_errors": "These segregation energies haven't been checked against measurements. Wider or longer cells, or denser k-meshes, moved the energies of ten substitutional solutes in nonmagnetic elemental metals by 0.005 eV (5%) on average, and at most by 0.02. Larger cells weren't tried in compounds. A search with three times the starts and no symmetry changed one of 13 cases drawn at random, none of them an interstitial, by over 0.01 eV. That was Ni in TiN, by 0.06, which can leave its site in several directions. A metal's expansion is an estimate, corrected by the finer mesh's stress and a guessed stiffness, and can differ by 0.05 Å from its relaxed structure's.", "doubts": ["Some of these results are doubtful; see the notes after them."], "segregation_energy_on_the_site_nearest_the_fault's_middle_eV": {"r2SCAN": -1.08, "PBEsol": -1.065, "RPBE": -0.97}, "agreement": "The methods agree on the sign. They span 0.11, or 11% of their mean size.", "sites": [{"height_ang": -0.52, "segregation_energy_eV": {"r2SCAN": -1.08, "PBEsol": -1.065, "RPBE": -0.97}, "r2SCAN": {"without_the_guest": {"neighbours_ang": "2 Al at 2.458, 1 Al at 2.471, 1 Al at 2.496, 1 Ni at 2.552, 1 Al at 2.602, 2 Ni at 2.605, 2 Al at 2.738, 1 Ni at 2.805, 1 Al at 2.982", "bader_charge_e": -1.52}, "neighbours_ang": "1 Ni at 2.365, 2 Ni at 2.417, 1 Al at 2.567, 3 Al at 2.656, 2 Al at 2.827, 1 Al at 2.847, 1 Al at 2.858, 1 Ni at 2.940", "move_off_the_site_ang": 0.21, "bader_charge_e": -1.17, "segregation_on_the_coarser_mesh_eV": -1.093}}, {"height_ang": -1.81, "segregation_energy_eV": {"r2SCAN": -0.458, "PBEsol": -0.461, "RPBE": -0.451}, "r2SCAN": {"without_the_guest": {"neighbours_ang": "3 Al at 2.423, 1 Al at 2.448, 2 Al at 2.476, 1 Al at 2.513, 1 Ni at 2.552, 2 Ni at 2.800, 1 Ni at 2.851", "bader_charge_e": -1.92}, "neighbours_ang": "1 Ni at 2.333, 1 Al at 2.519, 2 Al at 2.546, 2 Al at 2.640, 1 Al at 2.699, 2 Ni at 2.725, 1 Al at 2.789", "move_off_the_site_ang": 0.39, "bader_charge_e": -1.48, "segregation_on_the_coarser_mesh_eV": -0.49}}, {"height_ang": -2.9, "segregation_energy_eV": {"r2SCAN": -0.13}, "r2SCAN": {"without_the_guest": {"neighbours_ang": "1 Al at 2.462, 1 Al at 2.468, 2 Al at 2.483, 3 Al at 2.491, 1 Al at 2.513, 2 Ni at 2.800, 1 Ni at 2.805, 1 Ni at 2.880, 2 Ni at 2.900", "bader_charge_e": -1.84}, "neighbours_ang": "1 Ni at 2.475, 1 Al at 2.543, 1 Al at 2.564, 1 Al at 2.580, 2 Ni at 2.591, 2 Al at 2.607, 2 Al at 2.670, 1 Al at 2.771", "move_off_the_site_ang": 0.25, "segregation_on_the_coarser_mesh_eV": -0.139}}, {"height_ang": -11.11, "segregation_energy_eV": {"r2SCAN": -0.012}, "r2SCAN": {"without_the_guest": {"neighbours_ang": "6 Al at 2.479, 2 Al at 2.482, 5 Ni at 2.864, 1 Ni at 2.869", "bader_charge_e": -1.94}, "neighbours_ang": "2 Al at 2.574, 5 Al at 2.595, 1 Al at 2.603, 3 Ni at 2.854, 2 Ni at 2.860, 1 Ni at 2.880", "move_off_the_site_ang": 0.0, "bader_charge_e": -1.64, "segregation_on_the_coarser_mesh_eV": -0.023}}, {"height_ang": -12.29, "role": "the reference", "stands_at_eV": 0.0, "r2SCAN": {"without_the_guest": {"neighbours_ang": "8 Al at 2.480, 6 Ni at 2.864", "bader_charge_e": -1.94}, "neighbours_ang": "2 Al at 2.574, 4 Al at 2.594, 2 Al at 2.600, 4 Ni at 2.856, 2 Ni at 2.867", "move_off_the_site_ang": 0.0, "bader_charge_e": -1.65}}], "relaxation_volume_at_the_reference_from_the_cell's_pressure_r2SCAN_ang3": 7.3, "clean_fault_r2SCAN": {"energy_mJ_per_m2": 826, "expansion_along_the_normal_ang": 0.14, "volume_for_each_site_ang3": 11.81}, "perfect_crystal_r2SCAN": {"space_group": "Pm-3m (221)", "unstrained_cell_to_which_the_indices_refer": {"a_ang": 2.864, "b_ang": 2.864, "c_ang": 2.864, "alpha": 90.0, "beta": 90.0, "gamma": 90.0}, "bulk_modulus_at_fixed_shape_and_sites_GPa": 176}, "structures_r2SCAN": {"about": "The atoms are those nearest the guest, in Å from it, with z along the fault's normal.", "cell_ang": [[8.1, 0.0, 0.0], [0.0, 9.921, 0.0], [-2.025, -2.5, 24.695]], "at_a_height_of_-0.52_ang": ["Ge 0.000 0.000 0.000", "Ni -0.001 -0.806 2.223", "Ni 1.982 1.037 0.914", "Ni -1.983 1.037 0.914", "Al -0.002 2.543 -0.344", "Al 2.106 -0.646 -1.483", "Al -2.106 -0.645 -1.483", "Al -0.001 -2.641 -0.288", "Al 2.124 -1.492 1.119", "Al -2.126 -1.492 1.119", "Al -0.001 0.966 -2.678", "Al -0.001 1.722 2.282", "Ni 0.000 -1.518 -2.518", "Ni 2.022 1.844 -1.533", "Ni -2.025 1.843 -1.534", "Al 2.012 0.093 3.383", "Al -2.014 0.093 3.382", "Ni 2.002 -3.110 -1.495", "Ni -2.004 -3.110 -1.495", "Al -0.001 -3.301 2.256", "Ni 4.051 -0.148 -0.120", "Al 2.050 3.521 1.088", "Al -2.052 3.521 1.089", "Ni 2.011 0.127 -3.778", "Ni -2.012 0.126 -3.779", "Ni -0.001 3.427 -2.590", "Ni 2.019 -3.917 0.958", "Ni -2.021 -3.917 0.959"], "at_the_reference": ["Ge 0.000 0.000 0.000", "Al 0.000 -2.574 -0.003", "Al 0.000 2.574 0.003", "Al -2.114 -0.870 -1.227", "Al -2.114 0.870 1.227", "Al 2.114 -0.870 -1.227", "Al 2.114 0.870 1.227", "Al 0.000 0.855 -2.456", "Al 0.000 -0.855 2.456", "Ni -2.024 1.637 -1.175", "Ni 2.024 -1.637 1.175", "Ni -2.024 -1.637 1.175", "Ni 2.024 1.637 -1.175", "Ni 0.000 -1.652 -2.344", "Ni 0.000 1.652 2.344", "Ni 0.000 3.294 -2.341", "Ni 0.000 -3.294 2.341", "Ni 4.050 0.000 0.000", "Ni -2.022 -3.310 -1.179", "Ni -2.022 3.310 1.180", "Ni 2.022 -3.310 -1.180", "Ni 2.022 3.310 1.179", "Ni -2.023 -0.016 -3.520", "Ni -2.023 0.015 3.520", "Ni 2.023 -0.015 -3.520", "Ni 2.023 0.016 3.520"]}, "notes_on_the_results": {"doubts": ["The guest made whole atomic planes slide, by up to 0.22 Å, which a lone guest couldn't do, so its energy there may be too low."]}, "run_times": ["r²SCAN relaxation of the perfect crystal, in the DFT code (2 atoms): 16 s on 8 vCPUs (AMD EPYC).", "a search of a boundary's structures on the learned potential PET-MAD (42 atoms): 54 s on 16 vCPUs (AMD EPYC).", "r²SCAN relaxation of a fault, with single points of it and of the perfect crystal, in the DFT code (42 atoms): 952 s on 16 vCPUs (AMD EPYC).", "a search of a guest's sites and forms on the learned potential PET-MAD (168 atoms): 92 s on 16 vCPUs (AMD EPYC).", "r²SCAN runs of the wide cell without a guest, in the DFT code, 2 runs (168 atoms): 805 to 830 s each on 16 vCPUs (Intel Xeon, Intel Xeon 6975P-C).", "r²SCAN relaxation and single point of a guest at one site, in the DFT code, 10 runs (168 atoms): 699 to 2,318 s each on 32 vCPUs (AMD EPYC, AMD EPYC 9755, Intel Xeon).", "PBEsol search for the perfect crystal's volume, in the DFT code (2 atoms): 5 s on 8 vCPUs (AMD EPYC).", "PBEsol single points on r²SCAN's structures, in the DFT code, 3 runs (168 atoms): 563 to 1,121 s each on 16 vCPUs (Intel Xeon, Intel Xeon 6975P-C).", "RPBE search for the perfect crystal's volume, in the DFT code (2 atoms): 7 s on 8 vCPUs (AMD EPYC).", "RPBE single points on r²SCAN's structures, in the DFT code (168 atoms): 483 s on 16 vCPUs (AMD EPYC).", "RPBE single points on r²SCAN's structures, in the DFT code, 2 runs (168 atoms): 770 to 885 s each on 32 vCPUs (AMD EPYC 9755)."]}